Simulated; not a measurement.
{"material": "I4/mmm Bi₂O₂Te(101) on Fm-3m CdF₂(111)", "family": "junctions of semiconductors and insulators", "design": {"substrate": "CdF2", "film": "Bi2O2Te", "fit": 1}, "method": "One abrupt interface between two stoichiometric slabs in vacuum, at 0 K, with the film strained to the substrate. Indices are on the axes of each space group's standard setting. Each crystal was relaxed beforehand in r²SCAN+rVV10 in VASP. The learned potential PET-MAD ranked its faces and endings, and with D3 chose the arrangement, and but for magnetic metals and some other magnets set the film's thinning and inner displacements and each slab's far face, which DFT holds as they are. r²SCAN+rVV10 in our DFT code (PAW, 480 eV, dipole correction) relaxed up to 6 Å on each side of the interface, and the same atoms of each slab alone, for up to three pairs of endings. The values are those of the pair with the highest work of separation less the cost of its two cuts, which is the potential's less what the bare slabs gain in DFT. Band edges are those of the unstrained bulk crystals in HSE06, plus any spin–orbit shift, lined up by the atoms' potentials in each slab's middle, and followed to the interface along any field there. The spin–orbit shifts of Bi₂O₂Te are HSE06's own, on that build. They're how far the whole zone's edges move, against the mean potential, when the coupling is turned on. The spin–orbit shifts of CdF₂ are from r²SCAN in VASP.", "check_against_measurements": {"summary": "The valence offsets were compared with published measurements on 103 pairs, whatever face was measured, and the conduction offsets on 40, many of them derived from measured gaps. They were 0.91 and 0.93 eV off (root mean square). Half of the valence offsets were within 0.38 eV, but 19 missed by over 1 eV, and the worst by 3.9 eV. Sorted afterwards, those with a face that is said to be made neutral by a partly filled plane, or with a warning of a field, did no better than predicting no change, and those with a gap of over 6 eV were about 1.2 eV off. The work and the dipole are unchecked. About a fifth of the library was added after this comparison: most of its magnets, ordered alloys and semimetals, every crystal of over 24 atoms, and those with Pr, Nd or a noble gas.", "properties": {"valence offset": {"bar": "missed, with a mean error in a change of 0.92 eV, against a bar of 0.35 and 1.76 for predicting no change", "least_change_taken_as_resolved": "0.95 eV"}, "conduction offset": {"bar": "missed, with a mean error in a change of 0.70 eV, against a bar of 0.35 and 1.42 for predicting no change", "least_change_taken_as_resolved": "0.95 eV"}}}, "known_limit": "Our DFT code often warns that a k-mesh, which is shifted off Γ, lacks the crystal's symmetry. For 107 bulk crystals with that warning, the HSE06 gaps were within 0.1 eV of VASP's. Its effect on the slabs is untested.", "warnings": ["Nothing tests how far the two crystals would react in time, or whether this interface could be grown. Other faces, endings or oxygen contents can give very different values."], "caution": "Some of these results are doubtful; see the notes after them.", "substrate": {"formula": "CdF2", "space_group": "Fm-3m", "lattice_lengths_A": [5.378, 5.378, 5.378], "face": "(111)", "cells_in_the_ending": 1, "outer_planes_before_relaxing": "F, Cd at 0.8 Å, F at 1.6 Å", "on_the_relaxed_bare_face": "each element's outermost atom lies at a depth of 0.0 Å for F and 0.8 Å for Cd", "hse06_gap_eV": 5.22, "r2scan_rvv10_gap_without_spin_orbit_coupling_eV": 3.74, "spin_orbit_coupling_included": true, "bare_ionisation_energy_eV": 9.6, "bare_electron_affinity_eV": 4.37}, "film": {"formula": "Bi2O2Te", "space_group": "I4/mmm", "lattice_lengths_A": [3.98, 3.98, 12.696], "face": "(101)", "cells_in_the_ending": 1, "outer_planes_before_relaxing": "Bi, O at 0.4 Å, Te at 1.3 Å, O at 2.3 Å", "on_the_relaxed_bare_face": "each element's outermost atom lies at a depth of 0.0 Å for Bi, 0.3 Å for O and 1.0 Å for Te", "note": "The lattice lengths are the unstrained crystal's, and the bare levels the strained film's.", "hse06_gap_eV": 0.1, "r2scan_rvv10_gap_without_spin_orbit_coupling_eV": 0.18, "spin_orbit_coupling_included": true, "bare_ionisation_energy_eV": 4.0, "bare_electron_affinity_eV": 3.9}, "fit": "2 cells of Bi₂O₂Te(101) on 4 of CdF₂(111), with [010] along [10-1], in 50.1 Å² and 132 atoms; the film is strained by −1.0% and −4.4% in the plane and +2.8% along its normal", "values": {"valence_offset_eV": 4.76, "conduction_offset_eV": -0.37, "work_of_separation_J_per_m2": 0.4, "shortest_distance_across_A": 2.73, "interface_dipole_eV": -0.84, "alignment": "straddling (type I), with the lower conduction edge in Bi₂O₂Te and the higher valence edge in Bi₂O₂Te"}, "standard_errors": {"valence_offset_eV": 0.2, "conduction_offset_eV": 0.2, "interface_dipole_eV": 0.2}, "definitions": {"valence_offset_eV": "The film's valence edge less the substrate's.", "conduction_offset_eV": "The film's conduction edge less the substrate's.", "work_of_separation_J_per_m2": "The energy to part the interface into two relaxed slabs, with the film still strained.", "shortest_distance_across_A": "The shortest distance between an atom of the substrate and one of the film.", "interface_dipole_eV": "How far joining raises the film's levels against the substrate's, from where a common vacuum level puts them.", "standard_errors": "Rough allowances for tied endings, a field in a slab, charge in r²SCAN's bands or a semimetal's gap on the k-mesh. They aren't statistical, and leave out the method's own error."}, "search": ["the learned potential PET-MAD, with D3's dispersion, relaxed 32 placings, and has a work of separation of 0.65 J/m² for this one", "CdF₂ ends, before relaxing and in one cell of its face, in F, Cd at 0.8 Å, F at 1.6 Å", "Bi₂O₂Te ends, before relaxing and in one cell of its face, in Bi, O at 0.4 Å, Te at 1.3 Å, O at 2.3 Å"], "other_endings": [], "bonding": "shortest distance across 2.73 Å (Bi–F, the film's atom first); contacts within 1.17 times their covalent radii and 0.7 Å of both atoms' shortest: none", "structure": {"cell_A": [[3.803, 0.0, 0.0], [0.0, 13.174, 0.0], [0.0, 0.0, 56.0]], "symbols": "F Cd F F Cd F F Cd F F Cd F F Cd F F Cd F F Cd F F Cd F F Cd F F Cd F F Cd F F Cd F F Cd F F Cd F F Cd F F Cd F F Cd F F Cd F F Cd F F Cd F F Cd F F Cd F F Cd F F Cd F Bi O Te O Bi Bi O Te O Bi Bi O Te O Bi Bi O Te O Bi Bi O Te O Bi Bi O Te O Bi Bi O Te O Bi Bi O Te O Bi Bi O Te O Bi Bi O Te O Bi Bi O Te O Bi Bi O Te O Bi", "substrate_atoms": 72, "positions_from_the_learned_potential_A": [[1.9, 3.3, 7.4], [1.91, 1.1, 8.18], [0.0, 2.2, 8.98], [1.9, 1.1, 10.52], [0.0, 2.2, 11.28], [1.9, 3.29, 12.07], [3.8, 2.2, 13.61], [1.9, 3.29, 14.38], [1.9, 1.1, 15.16], [1.9, 3.29, 16.71], [1.9, 1.1, 17.49], [3.8, 2.2, 18.26], [1.9, 1.06, 19.91], [3.8, 2.19, 20.55], [1.9, 3.31, 21.33], [0.0, 2.19, 22.87], [3.8, 0.1, 23.81], [1.9, 1.28, 24.54], [0.0, 6.59, 7.4], [0.0, 4.39, 8.18], [1.9, 5.49, 8.98], [0.0, 4.39, 10.52], [1.9, 5.49, 11.28], [3.8, 6.59, 12.07], [1.9, 5.49, 13.61], [0.0, 6.59, 14.38], [0.0, 4.39, 15.16], [0.0, 6.59, 16.71], [3.8, 4.39, 17.49], [1.9, 5.49, 18.26], [3.8, 4.38, 19.83], [1.9, 5.51, 20.51], [0.0, 6.56, 21.32], [1.91, 5.56, 22.89], [1.91, 3.39, 23.56], [0.01, 4.4, 24.41], [1.9, 9.88, 7.4], [1.91, 7.69, 8.18], [0.0, 8.78, 8.98], [1.9, 7.69, 10.52], [0.0, 8.78, 11.28], [1.9, 9.88, 12.07], [3.8, 8.78, 13.61], [1.9, 9.88, 14.38], [1.9, 7.69, 15.16], [1.9, 9.88, 16.71], [1.9, 7.69, 17.49], [3.8, 8.78, 18.26], [1.9, 7.74, 19.87], [3.8, 8.79, 20.55], [1.9, 9.99, 21.48], [3.8, 8.69, 22.88], [0.0, 6.56, 23.62], [1.89, 7.68, 24.66], [0.0, 0.0, 7.4], [0.0, 10.98, 8.18], [1.9, 12.08, 8.98], [0.0, 10.98, 10.52], [1.9, 12.08, 11.28], [3.8, 13.17, 12.07], [1.9, 12.08, 13.61], [0.0, 13.17, 14.38], [0.0, 10.98, 15.16], [0.0, 13.17, 16.71], [3.8, 10.98, 17.49], [1.9, 12.08, 18.26], [3.8, 10.97, 19.85], [1.9, 12.06, 20.56], [3.8, 13.02, 21.56], [1.89, 12.04, 23.5], [1.89, 9.78, 23.72], [3.78, 10.28, 24.93], [1.87, 4.89, 48.6], [3.78, 3.68, 48.35], [1.88, 0.55, 47.61], [1.87, 4.21, 46.52], [3.78, 2.97, 46.24], [1.88, 5.96, 44.92], [3.78, 4.7, 44.57], [1.87, 1.74, 43.63], [1.87, 5.37, 42.68], [3.77, 4.15, 42.29], [3.77, 0.49, 41.08], [3.77, 5.87, 40.69], [1.87, 2.92, 39.73], [3.77, 13.14, 38.77], [3.77, 5.33, 38.38], [3.77, 1.67, 37.18], [1.87, 0.46, 36.78], [1.87, 4.1, 35.82], [3.77, 1.14, 34.87], [1.87, 13.1, 34.48], [3.77, 2.85, 33.27], [1.87, 1.64, 32.88], [1.87, 5.29, 32.04], [3.77, 2.26, 31.05], [1.87, 1.09, 30.65], [3.77, 4.14, 29.37], [1.87, 2.81, 29.15], [1.87, 6.41, 28.1], [3.77, 3.43, 27.33], [1.87, 2.24, 27.02], [3.77, 11.48, 48.6], [1.87, 10.27, 48.35], [3.78, 7.14, 47.61], [3.78, 10.8, 46.52], [1.87, 9.56, 46.24], [3.78, 12.55, 44.92], [1.88, 11.29, 44.57], [3.77, 8.33, 43.63], [3.77, 11.96, 42.68], [1.87, 10.74, 42.29], [1.87, 7.08, 41.08], [1.87, 12.46, 40.69], [3.77, 9.51, 39.73], [1.87, 6.55, 38.77], [1.87, 11.92, 38.38], [1.87, 8.26, 37.18], [3.77, 7.05, 36.78], [3.77, 10.68, 35.82], [1.87, 7.73, 34.87], [3.77, 6.51, 34.48], [1.87, 9.44, 33.27], [3.77, 8.23, 32.88], [3.77, 11.85, 31.95], [1.87, 8.95, 30.96], [3.78, 7.67, 30.57], [1.88, 10.62, 29.28], [3.78, 9.41, 28.99], [3.77, 13.0, 27.65], [1.88, 9.91, 27.16], [3.78, 8.81, 26.81]], "relaxed_positions_A": [[1.9, 3.3, 7.4], [1.91, 1.1, 8.18], [0.0, 2.2, 8.98], [1.9, 1.1, 10.52], [0.0, 2.2, 11.28], [1.9, 3.29, 12.07], [3.8, 2.2, 13.61], [1.9, 3.29, 14.38], [1.9, 1.1, 15.16], [1.9, 3.29, 16.71], [1.9, 1.1, 17.49], [3.8, 2.2, 18.26], [1.9, 1.08, 19.83], [3.8, 2.16, 20.59], [1.9, 3.3, 21.33], [0.0, 2.17, 22.9], [3.8, -0.07, 23.82], [1.9, 1.11, 24.42], [0.0, 6.59, 7.4], [0.0, 4.39, 8.18], [1.9, 5.49, 8.98], [0.0, 4.39, 10.52], [1.9, 5.49, 11.28], [3.8, 6.59, 12.07], [1.9, 5.49, 13.61], [0.0, 6.59, 14.38], [0.0, 4.39, 15.16], [0.0, 6.59, 16.71], [3.8, 4.39, 17.49], [1.9, 5.49, 18.26], [3.8, 4.38, 19.81], [1.9, 5.49, 20.56], [0.0, 6.58, 21.33], [1.9, 5.53, 22.88], [1.9, 3.32, 23.6], [0.0, 4.38, 24.36], [1.9, 9.88, 7.4], [1.91, 7.69, 8.18], [0.0, 8.78, 8.98], [1.9, 7.69, 10.52], [0.0, 8.78, 11.28], [1.9, 9.88, 12.07], [3.8, 8.78, 13.61], [1.9, 9.88, 14.38], [1.9, 7.69, 15.16], [1.9, 9.88, 16.71], [1.9, 7.69, 17.49], [3.8, 8.78, 18.26], [1.9, 7.7, 19.81], [3.8, 8.78, 20.6], [1.9, 9.88, 21.41], [3.8, 8.71, 22.93], [0.0, 6.55, 23.67], [1.9, 7.69, 24.55], [0.0, 0.0, 7.4], [0.0, 10.98, 8.18], [1.9, 12.08, 8.98], [0.0, 10.98, 10.52], [1.9, 12.08, 11.28], [3.8, 13.17, 12.07], [1.9, 12.08, 13.61], [0.0, 13.17, 14.38], [0.0, 10.98, 15.16], [0.0, 13.17, 16.71], [3.8, 10.98, 17.49], [1.9, 12.08, 18.26], [3.8, 10.97, 19.83], [1.9, 12.07, 20.63], [3.8, 13.13, 21.42], [1.9, 12.06, 22.99], [1.9, 9.87, 23.73], [3.8, 10.86, 24.51], [1.87, 4.94, 48.49], [3.78, 3.73, 48.24], [1.88, 0.6, 47.5], [1.87, 4.27, 46.41], [3.78, 3.02, 46.13], [1.88, 6.01, 44.81], [3.78, 4.75, 44.46], [1.87, 1.79, 43.52], [1.87, 5.42, 42.57], [3.77, 4.2, 42.18], [3.77, 0.54, 40.97], [3.77, 5.92, 40.58], [1.87, 2.97, 39.62], [3.77, 13.19, 38.66], [3.77, 5.38, 38.27], [3.77, 1.72, 37.06], [1.87, 0.51, 36.67], [1.87, 4.15, 35.71], [3.77, 1.19, 34.76], [1.87, 13.15, 34.37], [3.77, 2.9, 33.16], [1.87, 1.69, 32.77], [1.87, 5.35, 31.89], [3.77, 2.31, 30.91], [1.87, 1.08, 30.58], [3.77, 4.1, 29.26], [1.87, 2.85, 29.02], [1.87, 6.5, 27.91], [3.77, 3.43, 27.21], [1.87, 2.23, 26.9], [3.77, 11.53, 48.49], [1.87, 10.32, 48.24], [3.78, 7.19, 47.5], [3.78, 10.85, 46.41], [1.87, 9.61, 46.13], [3.78, 12.6, 44.81], [1.87, 11.34, 44.46], [3.77, 8.38, 43.52], [3.77, 12.01, 42.57], [1.87, 10.79, 42.18], [1.87, 7.13, 40.97], [1.87, 12.51, 40.58], [3.77, 9.56, 39.62], [1.87, 6.6, 38.66], [1.87, 11.97, 38.27], [1.87, 8.31, 37.06], [3.77, 7.1, 36.67], [3.77, 10.74, 35.71], [1.87, 7.78, 34.76], [3.77, 6.56, 34.37], [1.87, 9.49, 33.16], [3.77, 8.28, 32.77], [3.77, 11.91, 31.82], [1.87, 8.98, 30.84], [3.77, 7.72, 30.52], [1.87, 10.66, 29.05], [3.78, 9.44, 28.84], [3.77, 13.08, 27.56], [1.88, 9.9, 26.97], [3.78, 8.67, 26.78]], "largest_force_eV_per_A": 0.067}, "notes_on_the_results": {"warnings": ["Spin–orbit coupling may close or invert Bi₂O₂Te's gap, so its edges may be out by a few tenths of an eV.", "In r²SCAN's narrower gaps the two crystals' bands overlap, so charge that passes between them may make the offsets too small.", "The comparison with measurements had no search of the whole zone, and took every spin–orbit shift from r²SCAN, so it doesn't test how the edges of Bi₂O₂Te are found here."]}, "run_times": ["structure search with the learned potential PET-MAD and D3 (132 atoms): 411 s on 16 vCPUs (AMD EPYC).", "r²SCAN+rVV10 potentials and edges of a bulk crystal in our DFT code, 2 runs (3 to 5 atoms): 5 to 8 s each on 16 vCPUs (AMD EPYC, Intel Xeon).", "HSE06 band edges of a bulk crystal in our DFT code, 2 runs (3 to 5 atoms): 5 to 6 s each on 16 vCPUs (AMD EPYC).", "r²SCAN+rVV10 relaxation of a slab in our DFT code, 3 runs (60 to 132 atoms): 49 to 2,001 s each on 16 vCPUs (Intel Xeon).", "r²SCAN+rVV10 single point of a slab in our DFT code, 3 runs (60 to 132 atoms): 57 to 173 s each on 16 vCPUs (Intel Xeon).", "HSE06 band edges of CdF₂, at listed points and over the zone, in our DFT code (3 atoms): 8 s on 16 vCPUs (Intel Xeon).", "HSE06 band edges of Bi₂O₂Te, at listed points and over the zone, in our DFT code (5 atoms): 12 s on 16 vCPUs (AMD EPYC).", "HSE06 band edges of Bi₂O₂Te over the zone, without and with spin–orbit coupling, each started from r²SCAN, in our DFT code (5 atoms): 234 s on 16 vCPUs (Intel Xeon)."]}